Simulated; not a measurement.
{"material": "Im-3m Nb(111) on I4₁/a BaMoO₄(001)", "family": "metals on semiconductors and insulators", "design": {"substrate": "BaMoO4", "film": "Nb", "fit": 1}, "method": "One abrupt interface between two stoichiometric slabs in vacuum, at 0 K, with the film strained to the substrate. Indices are on the axes of each space group's standard setting. Each crystal was relaxed beforehand in r²SCAN+rVV10 in VASP. The learned potential PET-MAD ranked its faces and endings, and with D3 chose the arrangement, and but for magnetic metals and some other magnets set the film's thinning and inner displacements and each slab's far face, which DFT holds as they are. r²SCAN+rVV10 in our DFT code (PAW, 480 eV, dipole correction) relaxed up to 6 Å on each side of the interface, and the same atoms of each slab alone, for up to three pairs of endings. The values are those of the pair with the highest work of separation less the cost of its two cuts, which is the potential's less what the bare slabs gain in DFT. Band edges are those of the unstrained bulk crystals in HSE06, plus any spin–orbit shift from r²SCAN in VASP, lined up by the atoms' potentials in each slab's middle, and followed to the interface along any field there.", "check_against_measurements": {"summary": "The barriers were compared with published measurements on 249 pairs, whatever face was measured and with a pair's two barriers related by its measured gap, and were 0.45 eV off for electrons and 0.53 for holes (root mean square), with the largest misses on wide gaps. Their differences between two substrates under one metal beat predicting none, though for electrons only narrowly without the gaps of over 5 eV, but those between two metals on one substrate didn't: they were 0.44 eV off against 0.38, though 70% of those measured at 0.2 eV or more had the right sign. The works were compared with those of 62 pairs, mostly from liquid drops on ceramics or glass and then raised by 28% (the median by which the solid metals' calculated surface energies exceed their liquids' measured surface tensions), and were 0.76 J/m² too high on average, most of all on nitrides, SiC and diamond, and their differences were worse than predicting none (1.04 against 0.54 J/m²). The dipole is unchecked. Where two metals' barriers were calculated to differ by 0.65 eV or more, the measured difference was typically a third of that, so a ranking of metals is the calculation's, and may not hold in real contacts. The 25 electron barriers that were calculated at 0.6 eV or less, with 1.5 eV or more for holes, were 0.5 eV too low on average. About a fifth of the library was added after this comparison: most of its magnets, ordered alloys and semimetals, every crystal of over 24 atoms, and those with Pr, Nd or a noble gas. Eleven electron barriers with those metals, seven of them Cr's, were then 0.77 eV off, or 0.43 without Cr on BN, which was 2.2 eV too low. Three more were stopped unfinished.", "properties": {"electron barrier": {"bar": "missed, with an error in a change of substrate of 0.63 eV, against a bar of 0.40 and 1.31 for predicting no change", "least_change_taken_as_resolved": "0.65 eV"}, "hole barrier": {"bar": "missed, with an error in a change of substrate of 0.80 eV, against a bar of 0.40 and 1.71 for predicting no change", "least_change_taken_as_resolved": "0.8 eV"}}, "failed": {"a barrier's change between two metals on one substrate": "an error of 0.44 eV, against a bar of 0.40 and 0.38 for predicting no change", "work of separation": "an error in a change of 1.04 J/m², against a bar of 0.45 and 0.54 for predicting no change"}}, "known_limit": "Against measurements of liquid metals on crystals with a gap, this method's works of separation did worse than predicting no change. They are those of ideal, clean faces, and can be many times the measured ones, above all on diamond, SiC and nitrides. Our DFT code often warns that a k-mesh, which is shifted off Γ, lacks the crystal's symmetry. For 107 bulk crystals with that warning, the HSE06 gaps were within 0.1 eV of VASP's. Its effect on the slabs is untested.", "warnings": ["Nothing tests how far the two crystals would react in time, or whether this interface could be grown. Other faces, endings or oxygen contents can give very different values."], "caution": "Some of these results are doubtful; see the notes after them.", "substrate": {"formula": "BaMoO4", "space_group": "I4_1/a", "lattice_lengths_A": [5.588, 5.588, 12.626], "face": "(001)", "cells_in_the_ending": 1, "outer_planes_before_relaxing": "O₂, BaMo at 1.0 Å, O₂ at 2.0 Å", "on_the_relaxed_bare_face": "each element's outermost atom lies at a depth of 0.0 Å for O, 0.9 Å for Ba and 1.0 Å for Mo", "hse06_gap_eV": 5.52, "r2scan_rvv10_gap_without_spin_orbit_coupling_eV": 4.45, "spin_orbit_coupling_included": true, "bare_ionisation_energy_eV": 7.99, "bare_electron_affinity_eV": 2.47}, "film": {"formula": "Nb", "space_group": "Im-3m", "lattice_lengths_A": [3.294, 3.294, 3.294], "face": "(111)", "cells_in_the_ending": 1, "outer_planes_before_relaxing": "Nb, Nb at 1.0 Å, Nb at 1.9 Å, Nb at 2.9 Å", "note": "The lattice lengths are the unstrained crystal's, and the bare levels the strained film's.", "bare_work_function_eV": 3.91}, "fit": "5 cells of Nb(111) on 3 of BaMoO₄(001), with [1-21] along [110], in 93.7 Å² and 173 atoms; the film is strained by +1.8% and −2.1% in the plane and +0.4% along its normal", "values": {"electron_barrier_eV": 0.65, "hole_barrier_eV": 4.87, "work_of_separation_J_per_m2": 1.77, "shortest_distance_across_A": 1.93, "interface_dipole_eV": 0.8}, "standard_errors": {}, "definitions": {"electron_barrier_eV": "The substrate's conduction edge less the Fermi level.", "hole_barrier_eV": "The Fermi level less the substrate's valence edge.", "work_of_separation_J_per_m2": "The energy to part the interface into two relaxed slabs, with the film still strained.", "shortest_distance_across_A": "The shortest distance between an atom of the substrate and one of the film.", "interface_dipole_eV": "How far joining raises the film's levels against the substrate's, from where a common vacuum level puts them."}, "search": ["the learned potential PET-MAD, with D3's dispersion, relaxed 32 placings, and has a work of separation of 2.15 J/m² for this one", "BaMoO₄ ends, before relaxing and in one cell of its face, in O₂, BaMo at 1.0 Å, O₂ at 2.0 Å"], "other_endings": [], "bonding": "shortest distance across 1.93 Å (Nb–O, the film's atom first); contacts within 1.17 times their covalent radii and 0.7 Å of both atoms' shortest: Nb–O 12.8 per nm² at 1.93–2.28 Å, Nb–Mo 2.1 per nm² at 3.04–3.44 Å, Nb–Ba 2.1 per nm² at 3.77–4.18 Å", "structure": {"cell_A": [[5.588, 5.588, 0.0], [-11.176, 5.588, 0.0], [0.0, 0.0, 44.8]], "symbols": "O O Ba Mo O O O O Ba Mo O O O O Ba Mo O O O O Ba Mo O O O O Ba Mo O O O O Ba Mo O O O O Ba Mo O O O O Ba Mo O O O O Ba Mo O O O O Ba Mo O O O O Ba Mo O O O O Ba Mo O O O O Ba Mo O O O O Ba Mo O O O O Ba Mo O O O O Ba Mo O O O O Ba Mo O O O O Ba Mo O O Nb Nb Nb Nb Nb Nb Nb Nb Nb Nb Nb Nb Nb Nb Nb Nb Nb Nb Nb Nb Nb Nb Nb Nb Nb Nb Nb Nb Nb Nb Nb Nb Nb Nb Nb Nb Nb Nb Nb Nb Nb Nb Nb Nb Nb Nb Nb Nb Nb Nb Nb Nb Nb Nb Nb Nb Nb Nb Nb Nb Nb Nb Nb Nb Nb", "substrate_atoms": 108, "positions_from_the_learned_potential_A": [[-4.37, 9.15, 7.23], [-1.23, 7.62, 7.23], [-2.8, 5.59, 8.17], [-5.59, 8.38, 8.22], [-6.37, 4.1, 9.17], [-4.81, 7.07, 9.16], [-2.09, 7.08, 10.33], [-3.5, 9.68, 10.33], [-5.59, 5.59, 11.31], [-2.79, 8.38, 11.31], [-4.09, 7.69, 12.3], [-1.5, 9.07, 12.3], [-1.5, 6.28, 13.48], [-9.68, 4.9, 13.48], [-5.59, 8.38, 14.47], [-2.79, 5.59, 14.47], [-3.49, 6.89, 15.46], [-7.69, 4.29, 15.46], [-4.9, 9.88, 16.63], [-0.69, 6.89, 16.63], [-2.79, 8.38, 17.62], [-5.59, 5.59, 17.62], [-6.89, 4.9, 18.62], [-4.29, 6.28, 18.62], [-4.29, 9.07, 19.79], [-1.3, 7.69, 19.79], [-2.85, 5.57, 20.72], [-5.59, 8.39, 20.74], [-6.25, 4.11, 21.76], [-4.85, 7.1, 21.72], [-2.41, 7.06, 24.55], [-3.55, 9.81, 23.29], [-5.69, 5.89, 23.86], [-3.17, 8.79, 24.69], [-5.09, 8.31, 24.71], [-7.63, 4.64, 25.43], [1.22, 3.56, 7.23], [-6.82, 7.62, 7.23], [-8.38, 5.59, 8.17], [-0.0, 2.79, 8.22], [-6.37, 9.69, 9.17], [0.78, 1.48, 9.16], [-7.68, 7.08, 10.33], [2.09, 4.09, 10.33], [-0.0, 0.0, 11.31], [-8.38, 8.38, 11.31], [1.5, 2.1, 12.3], [-7.08, 9.07, 12.3], [-7.08, 6.28, 13.48], [1.5, 4.9, 13.48], [0.0, 2.79, 14.47], [-8.38, 5.59, 14.47], [-9.07, 6.89, 15.46], [3.49, 4.29, 15.46], [0.69, 4.29, 16.63], [-6.28, 6.89, 16.63], [2.79, 2.79, 17.62], [0.0, 0.0, 17.62], [4.29, 4.9, 18.62], [-9.88, 6.28, 18.62], [1.3, 3.49, 19.79], [-6.89, 7.69, 19.79], [-8.46, 5.54, 20.79], [-0.03, 2.87, 20.76], [-6.31, 9.72, 21.67], [0.71, 1.71, 21.91], [-7.86, 7.01, 22.97], [2.1, 4.16, 23.06], [4.97, 5.15, 24.02], [2.14, 2.48, 23.75], [0.56, 1.78, 24.56], [3.02, 3.04, 25.39], [-4.37, 3.56, 7.23], [-1.23, 2.03, 7.23], [2.79, 5.59, 8.17], [-0.0, 8.38, 8.22], [-0.78, 4.1, 9.17], [0.78, 7.07, 9.16], [-2.09, 1.49, 10.33], [-3.5, 4.09, 10.33], [-0.0, 5.59, 11.31], [-2.79, 2.79, 11.31], [-4.09, 2.1, 12.3], [-1.5, 3.49, 12.3], [4.09, 6.28, 13.48], [-4.09, 4.9, 13.48], [-5.59, 2.79, 14.47], [2.79, 5.59, 14.47], [2.1, 6.89, 15.46], [-2.1, 4.29, 15.46], [-4.9, 4.29, 16.63], [-0.69, 1.3, 16.63], [-2.79, 2.79, 17.62], [0.0, 5.59, 17.62], [-1.3, 4.9, 18.62], [1.3, 6.28, 18.62], [-4.29, 3.49, 19.79], [-1.3, 2.1, 19.79], [2.75, 5.56, 20.66], [-5.6, 2.81, 20.76], [-0.72, 4.21, 21.7], [0.68, 7.1, 21.77], [2.71, 6.99, 24.89], [-3.67, 4.22, 23.81], [0.23, 5.72, 23.94], [-3.55, 3.32, 25.34], [0.29, 7.91, 25.45], [-1.55, 4.04, 25.55], [-1.78, 5.2, 37.57], [-2.52, 7.81, 36.87], [0.1, 7.07, 36.06], [-1.76, 5.21, 34.99], [-2.51, 7.82, 34.07], [0.11, 7.09, 33.11], [-1.74, 5.24, 32.17], [-2.48, 7.85, 31.21], [0.13, 7.1, 30.26], [-1.7, 5.29, 29.22], [-2.49, 7.9, 28.31], [0.25, 7.0, 27.42], [-2.19, 5.86, 26.2], [-5.13, 8.55, 37.57], [5.31, 5.57, 36.87], [-8.84, 4.84, 36.06], [-5.12, 8.57, 34.99], [5.32, 5.59, 34.07], [-8.83, 4.85, 33.11], [-5.09, 8.59, 32.17], [5.36, 5.63, 31.2], [-8.83, 4.89, 30.21], [-5.1, 8.62, 29.39], [5.38, 5.64, 28.21], [-8.79, 4.92, 27.16], [-5.09, 8.51, 26.67], [-6.25, 4.08, 37.57], [-6.99, 6.69, 36.87], [-4.37, 5.96, 36.06], [-6.23, 4.1, 34.99], [-6.98, 6.71, 34.07], [-4.36, 5.97, 33.11], [-6.21, 4.12, 32.17], [-6.97, 6.72, 31.23], [-4.33, 5.97, 30.28], [-6.21, 4.09, 29.3], [-6.98, 6.75, 28.37], [-4.43, 5.88, 27.51], [-6.12, 3.83, 26.51], [2.69, 6.32, 37.57], [-3.63, 3.34, 36.87], [-1.02, 2.6, 36.06], [2.71, 6.33, 34.99], [-3.62, 3.35, 34.07], [-1.01, 2.62, 33.11], [2.73, 6.35, 32.17], [-3.57, 3.39, 31.22], [-0.94, 2.69, 30.21], [2.81, 6.39, 29.38], [-3.54, 3.39, 28.36], [-1.01, 2.98, 27.2], [2.94, 6.38, 26.71], [1.57, 1.85, 37.57], [0.84, 4.46, 36.87], [3.45, 3.72, 36.06], [1.59, 1.86, 34.99], [0.85, 4.47, 34.07], [3.47, 3.74, 33.11], [1.61, 1.88, 32.17], [0.87, 4.49, 31.21], [3.49, 3.75, 30.26], [1.6, 1.89, 29.26], [1.02, 4.48, 28.3], [3.5, 3.67, 27.29], [1.44, 1.88, 26.38]], "relaxed_positions_A": [[-4.37, 9.15, 7.23], [-1.23, 7.62, 7.23], [-2.8, 5.59, 8.17], [-5.59, 8.38, 8.22], [-6.37, 4.1, 9.17], [-4.81, 7.07, 9.16], [-2.09, 7.08, 10.33], [-3.5, 9.68, 10.33], [-5.59, 5.59, 11.31], [-2.79, 8.38, 11.31], [-4.09, 7.69, 12.3], [-1.5, 9.07, 12.3], [-1.5, 6.28, 13.48], [-9.68, 4.9, 13.48], [-5.59, 8.38, 14.47], [-2.79, 5.59, 14.47], [-3.49, 6.89, 15.46], [-7.69, 4.29, 15.46], [-4.9, 9.88, 16.63], [-0.69, 6.89, 16.63], [-2.79, 8.38, 17.62], [-5.59, 5.59, 17.62], [-6.89, 4.9, 18.62], [-4.29, 6.28, 18.62], [-4.29, 9.07, 19.79], [-1.3, 7.69, 19.79], [-2.89, 5.55, 20.91], [-5.6, 8.4, 20.76], [-6.23, 4.13, 21.75], [-4.85, 7.13, 21.73], [-2.4, 6.99, 24.46], [-3.32, 9.75, 23.23], [-5.76, 5.99, 23.89], [-3.1, 8.74, 24.74], [-5.06, 8.41, 24.66], [-7.74, 4.78, 25.43], [1.22, 3.56, 7.23], [-6.82, 7.62, 7.23], [-8.38, 5.59, 8.17], [-0.0, 2.79, 8.22], [-6.37, 9.69, 9.17], [0.78, 1.48, 9.16], [-7.68, 7.08, 10.33], [2.09, 4.09, 10.33], [-0.0, 0.0, 11.31], [-8.38, 8.38, 11.31], [1.5, 2.1, 12.3], [-7.08, 9.07, 12.3], [-7.08, 6.28, 13.48], [1.5, 4.9, 13.48], [0.0, 2.79, 14.47], [-8.38, 5.59, 14.47], [-9.07, 6.89, 15.46], [3.49, 4.29, 15.46], [0.69, 4.29, 16.63], [-6.28, 6.89, 16.63], [2.79, 2.79, 17.62], [0.0, 0.0, 17.62], [4.29, 4.9, 18.62], [-9.88, 6.28, 18.62], [1.3, 3.49, 19.79], [-6.89, 7.69, 19.79], [-8.47, 5.48, 20.9], [-0.03, 2.87, 20.77], [-6.26, 9.78, 21.66], [0.67, 1.67, 21.88], [-7.75, 7.21, 22.75], [2.14, 4.31, 22.97], [5.09, 5.32, 24.01], [2.32, 2.64, 23.69], [0.84, 1.83, 24.53], [3.1, 3.13, 25.32], [-4.37, 3.56, 7.23], [-1.23, 2.03, 7.23], [2.79, 5.59, 8.17], [-0.0, 8.38, 8.22], [-0.78, 4.1, 9.17], [0.78, 7.07, 9.16], [-2.09, 1.49, 10.33], [-3.5, 4.09, 10.33], [-0.0, 5.59, 11.31], [-2.79, 2.79, 11.31], [-4.09, 2.1, 12.3], [-1.5, 3.49, 12.3], [4.09, 6.28, 13.48], [-4.09, 4.9, 13.48], [-5.59, 2.79, 14.47], [2.79, 5.59, 14.47], [2.1, 6.89, 15.46], [-2.1, 4.29, 15.46], [-4.9, 4.29, 16.63], [-0.69, 1.3, 16.63], [-2.79, 2.79, 17.62], [0.0, 5.59, 17.62], [-1.3, 4.9, 18.62], [1.3, 6.28, 18.62], [-4.29, 3.49, 19.79], [-1.3, 2.1, 19.79], [2.75, 5.58, 20.72], [-5.6, 2.81, 20.77], [-0.73, 4.19, 21.72], [0.67, 7.1, 21.77], [2.73, 7.12, 24.82], [-3.75, 4.34, 23.67], [0.25, 5.76, 23.99], [-3.55, 3.48, 25.25], [0.26, 8.04, 25.33], [-1.53, 4.02, 25.45], [-1.76, 5.3, 37.51], [-2.5, 7.91, 36.81], [0.12, 7.18, 36.0], [-1.74, 5.32, 34.93], [-2.49, 7.93, 34.02], [0.13, 7.19, 33.05], [-1.72, 5.34, 32.11], [-2.46, 7.96, 31.17], [0.13, 7.21, 30.21], [-1.72, 5.4, 29.18], [-2.5, 8.04, 28.24], [0.22, 7.17, 27.38], [-2.18, 5.85, 26.16], [-5.11, 8.66, 37.51], [5.33, 5.68, 36.81], [-8.82, 4.94, 36.0], [-5.1, 8.67, 34.93], [5.34, 5.69, 34.02], [-8.81, 4.96, 33.05], [-5.07, 8.69, 32.11], [5.37, 5.74, 31.17], [-8.81, 5.01, 30.2], [-5.09, 8.74, 29.31], [5.37, 5.76, 28.16], [-8.81, 5.03, 27.22], [-5.16, 8.61, 26.61], [-6.23, 4.19, 37.51], [-6.97, 6.8, 36.81], [-4.35, 6.06, 36.0], [-6.21, 4.2, 34.93], [-6.96, 6.81, 34.02], [-4.34, 6.08, 33.05], [-6.19, 4.22, 32.11], [-6.94, 6.84, 31.18], [-4.33, 6.11, 30.21], [-6.2, 4.22, 29.27], [-6.96, 6.87, 28.3], [-4.42, 6.01, 27.41], [-6.18, 3.92, 26.45], [2.71, 6.42, 37.51], [-3.61, 3.44, 36.81], [-1.0, 2.71, 36.0], [2.73, 6.44, 34.93], [-3.6, 3.46, 34.02], [-0.99, 2.72, 33.05], [2.75, 6.46, 32.11], [-3.58, 3.51, 31.18], [-0.95, 2.81, 30.2], [2.81, 6.52, 29.33], [-3.58, 3.5, 28.29], [-1.02, 3.03, 27.18], [2.88, 6.53, 26.65], [1.59, 1.95, 37.51], [0.86, 4.56, 36.81], [3.47, 3.83, 36.0], [1.61, 1.97, 34.93], [0.87, 4.58, 34.02], [3.49, 3.84, 33.05], [1.63, 1.99, 32.11], [0.86, 4.62, 31.16], [3.51, 3.88, 30.23], [1.59, 2.02, 29.26], [0.94, 4.63, 28.24], [3.47, 3.83, 27.27], [1.47, 1.99, 26.45]], "largest_force_eV_per_A": 0.056}, "notes_on_the_results": {"warnings": ["The joined cell has rearranged, moving an atom of O in BaMoO₄ by 2.0 Å, and another search could end elsewhere."]}, "run_times": ["structure search with the learned potential PET-MAD and D3 (173 atoms): 554 s on 16 vCPUs (AMD EPYC).", "r²SCAN+rVV10 potentials and edges of a bulk crystal in our DFT code (12 atoms): 6 s on 16 vCPUs (AMD EPYC).", "HSE06 band edges of a bulk crystal in our DFT code (12 atoms): 9 s on 16 vCPUs (AMD EPYC).", "r²SCAN+rVV10 relaxation of a slab in our DFT code, 3 runs (65 to 173 atoms): 32 to 1,997 s each on 16 vCPUs (AMD EPYC, Intel Xeon).", "r²SCAN+rVV10 single point of a slab in our DFT code (173 atoms): 317 s on 60 vCPUs (Intel Xeon).", "r²SCAN+rVV10 single point of a slab in our DFT code, 2 runs (65 to 108 atoms): 96 to 128 s each on 16 vCPUs (Intel Xeon)."]}